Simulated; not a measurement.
{"material": "P6₃/mmc Ti₃Al(10-10) on C2/m SrBi₂O₄(100)", "family": "metals on semiconductors and insulators", "design": {"substrate": "SrBi2O4", "film": "Ti3Al", "fit": 1}, "method": "One abrupt interface between two stoichiometric slabs in vacuum, at 0 K, with the film strained to the substrate. Each crystal was relaxed beforehand in r²SCAN+rVV10 in VASP. The learned potential PET-MAD ranked its faces and endings, and with D3 chose the arrangement, and but for a ferromagnet set the film's thinning and inner displacements and each slab's far face, which DFT holds as they are. r²SCAN+rVV10 in our DFT code (PAW, 480 eV, dipole correction) relaxed up to 6 Å on each side of the interface, and the same atoms of each slab alone, for up to three pairs of endings. The values are those of the pair with the highest work of separation less what its two cuts cost in the potential. Band edges are those of the unstrained bulk crystals in HSE06, plus any spin–orbit shift from r²SCAN in VASP, lined up by the atoms' potentials in each slab's middle, and followed to the interface along any field there.", "check_against_measurements": {"summary": "The barriers were compared with published measurements on 249 pairs, whatever face was measured and with a pair's two barriers related by its measured gap, and were 0.45 eV off for electrons and 0.53 for holes (root mean square), with the largest misses on wide gaps. Their differences between two substrates under one metal beat predicting none, though for electrons only narrowly without the gaps of over 5 eV, but those between two metals on one substrate didn't: they were 0.44 eV off against 0.38, though 70% of those measured at 0.2 eV or more had the right sign. The works were compared with those of 62 pairs, mostly from liquid drops on ceramics or glass and then raised by 28% (the median by which the solid metals' calculated surface energies exceed their liquids' measured surface tensions), and were 0.76 J/m² too high on average, most of all on nitrides, SiC and diamond, and their differences were worse than predicting none (1.04 against 0.54 J/m²). The dipole is unchecked. Where two metals' barriers were calculated to differ by 0.65 eV or more, the measured difference was typically a third of that, so a ranking of metals is the calculation's, and may not hold in real contacts. The 25 electron barriers that were calculated at 0.6 eV or less, with 1.5 eV or more for holes, were 0.5 eV too low on average. About a fifth of the library was added after this comparison: most of its magnets, ordered alloys and semimetals, every crystal of over 24 atoms, and those with Pr, Nd or a noble gas. Eleven electron barriers with those metals, seven of them Cr's, were then 0.77 eV off, or 0.43 without Cr on BN, which was 2.2 eV too low. Three more were stopped unfinished.", "properties": {"electron barrier": {"bar": "missed, with an error in a change of substrate of 0.63 eV, against a bar of 0.40 and 1.31 for predicting no change", "least_change_taken_as_resolved": "0.65 eV"}, "hole barrier": {"bar": "missed, with an error in a change of substrate of 0.80 eV, against a bar of 0.40 and 1.71 for predicting no change", "least_change_taken_as_resolved": "0.8 eV"}}, "failed": {"a barrier's change between two metals on one substrate": "an error of 0.44 eV, against a bar of 0.40 and 0.38 for predicting no change", "work of separation": "an error in a change of 1.04 J/m², against a bar of 0.45 and 0.54 for predicting no change"}}, "warnings": ["Nothing tests whether the two crystals would react, or whether this interface could be grown. Other faces, endings or oxygen contents can give very different values."], "caution": "Some of these results are doubtful; see the notes after them.", "substrate": {"formula": "SrBi2O4", "space_group": "C2/m", "lattice_lengths_A": [19.207, 4.337, 6.036], "face": "(100)", "cells_in_the_ending": 1, "outer_planes_before_relaxing": "BiO₂, Bi at 0.4 Å, O at 1.9 Å, O at 2.5 Å", "hse06_gap_eV": 3.53, "spin_orbit_coupling_included": true, "bare_ionisation_energy_eV": 5.39, "bare_electron_affinity_eV": 1.85}, "film": {"formula": "Ti3Al", "space_group": "P6_3/mmc", "lattice_lengths_A": [5.74, 5.74, 4.624], "face": "(10-10)", "cells_in_the_ending": 1, "outer_planes_before_relaxing": "TiAl, Ti₂ at 0.8 Å, Ti₂ at 2.5 Å", "bare_work_function_eV": 4.18}, "fit": "4 cells of Ti₃Al(10-10) on 4 of SrBi₂O₄(100), with [1-213] along [011], in 104.7 Å² and 208 atoms; the film is strained by +1.6% and −2.9% in the plane and +1.0% along its normal", "values": {"electron_barrier_eV": 0.73, "hole_barrier_eV": 2.81, "work_of_separation_J_per_m2": 1.33, "shortest_distance_across_A": 1.78, "interface_dipole_eV": 1.6}, "standard_errors": {}, "definitions": {"electron_barrier_eV": "The substrate's conduction edge less the Fermi level.", "hole_barrier_eV": "The Fermi level less the substrate's valence edge.", "work_of_separation_J_per_m2": "The energy to part the interface into two relaxed slabs, with the film still strained.", "shortest_distance_across_A": "The shortest distance between an atom of the substrate and one of the film.", "interface_dipole_eV": "How far joining raises the film's levels against the substrate's, from where a common vacuum level puts them."}, "search": ["the learned potential PET-MAD, with D3's dispersion, relaxed 32 placings of 2 pairs of endings, and has a work of separation of 1.50 J/m² for this one", "SrBi₂O₄ ends, before relaxing and in one cell of its face, in BiO₂, Bi at 0.4 Å, O at 1.9 Å, O at 2.5 Å", "Ti₃Al ends, before relaxing and in one cell of its face, in TiAl, Ti₂ at 0.8 Å, Ti₂ at 2.5 Å"], "other_endings": [], "bonding": "shortest distance across 1.78 Å (Ti–O, the film's atom first); contacts within 1.17 times their covalent radii and 0.7 Å of both atoms' shortest: Ti–O 3.8 per nm² at 1.78–1.87 Å, Al–Bi 1.9 per nm² at 2.91–3.11 Å, Ti–Bi 2.9 per nm² at 3.29–3.42 Å", "structure": {"cell_A": [[4.337, 6.036, 0.0], [-13.012, 6.036, 0.0], [0.0, 0.0, 46.08]], "symbols": "Bi O O Bi O O Sr Sr O O Bi O O Bi Bi O O Bi O O Sr Sr O O Bi O O Bi Bi O O Bi O O Sr Sr O O Bi O O Bi Bi O O Bi O O Sr Sr O O Bi O O Bi Bi O O Bi O O Sr Sr O O Bi O O Bi Bi O O Bi O O Sr Sr O O Bi O O Bi Bi O O Bi O O Sr Sr O O Bi O O Bi Bi O O Bi O O Sr Sr O O Bi O O Bi Ti Al Ti Ti Ti Ti Al Ti Ti Al Ti Ti Ti Ti Al Ti Ti Al Ti Ti Ti Ti Al Ti Ti Al Ti Ti Ti Ti Al Ti Ti Al Ti Ti Ti Ti Al Ti Ti Al Ti Ti Ti Ti Al Ti Ti Al Ti Ti Ti Ti Al Ti Ti Al Ti Ti Ti Ti Al Ti Ti Al Ti Ti Ti Ti Al Ti Ti Al Ti Ti Ti Ti Al Ti Ti Al Ti Ti Ti Ti Al Ti Ti Al Ti Ti Ti Ti Al Ti", "substrate_atoms": 112, "positions_from_the_learned_potential_A": [[-6.51, 9.14, 6.91], [-8.67, 9.77, 7.2], [-10.84, 5.21, 7.25], [-8.68, 11.93, 7.33], [-6.5, 8.42, 8.8], [-8.67, 5.84, 9.35], [-8.67, 9.46, 9.97], [-6.5, 6.59, 10.49], [-6.51, 10.22, 11.12], [-8.67, 7.63, 11.65], [-6.51, 10.15, 13.13], [-8.67, 10.83, 13.28], [-6.51, 6.28, 13.28], [-4.34, 6.93, 13.57], [-8.67, 9.82, 16.46], [-6.51, 10.47, 16.74], [-8.67, 11.95, 16.75], [-6.51, 6.6, 16.9], [-4.34, 9.12, 18.37], [-6.53, 6.47, 18.92], [-6.51, 10.25, 19.43], [-8.54, 7.29, 20.0], [-8.68, 10.89, 20.72], [-6.09, 8.61, 21.19], [-4.82, 9.85, 22.28], [-10.99, 5.4, 22.63], [-7.66, 8.83, 23.81], [-6.48, 6.79, 23.58], [-6.51, 3.1, 6.91], [-4.33, 9.77, 7.2], [-6.5, 5.21, 7.25], [-8.68, 5.89, 7.33], [-2.17, 8.42, 8.8], [-4.34, 5.84, 9.35], [-4.34, 9.46, 9.97], [-2.17, 6.59, 10.49], [-6.51, 4.19, 11.12], [-4.34, 7.63, 11.65], [-6.51, 4.11, 13.13], [-8.67, 4.8, 13.28], [-2.17, 6.28, 13.28], [-0.0, 6.93, 13.57], [-4.34, 9.82, 16.46], [-6.51, 4.43, 16.74], [-8.67, 5.92, 16.75], [-2.17, 6.6, 16.9], [-4.34, 3.08, 18.37], [-2.17, 6.52, 18.94], [-6.59, 4.05, 19.54], [-4.41, 7.12, 20.07], [-8.72, 5.04, 20.7], [-2.97, 8.67, 21.48], [-3.93, 4.43, 22.65], [-5.96, 4.3, 23.66], [-4.21, 6.55, 22.81], [-2.25, 7.77, 23.28], [2.17, 3.1, 6.91], [0.0, 3.73, 7.2], [2.17, 5.21, 7.25], [-0.0, 5.89, 7.33], [-10.84, 8.42, 8.8], [-8.67, 11.88, 9.35], [0.0, 3.43, 9.97], [-10.84, 6.59, 10.49], [2.17, 4.19, 11.12], [0.0, 1.6, 11.65], [2.17, 4.11, 13.13], [0.0, 4.8, 13.28], [-10.84, 6.28, 13.28], [-8.67, 6.93, 13.57], [0.0, 3.79, 16.46], [2.17, 4.43, 16.74], [0.0, 5.92, 16.75], [-10.84, 6.6, 16.9], [-8.67, 9.12, 18.37], [-10.8, 6.65, 18.93], [2.19, 4.13, 19.52], [0.01, 1.21, 20.04], [-0.14, 4.82, 20.64], [1.78, 2.54, 21.57], [-8.74, 10.84, 22.78], [1.94, 5.57, 22.3], [-0.09, 0.99, 23.6], [-10.19, 7.29, 23.15], [-2.17, 3.1, 6.91], [-4.33, 3.73, 7.2], [-2.17, 5.21, 7.25], [-4.34, 5.89, 7.33], [-2.17, 2.38, 8.8], [0.0, 5.84, 9.35], [-4.34, 3.43, 9.97], [2.17, 6.59, 10.49], [-2.17, 4.19, 11.12], [0.0, 7.63, 11.65], [-2.17, 4.11, 13.13], [-4.34, 4.8, 13.28], [2.17, 6.28, 13.28], [-0.0, 0.89, 13.57], [-4.34, 3.79, 16.46], [-2.17, 4.43, 16.74], [-4.34, 5.92, 16.75], [2.17, 6.6, 16.9], [-0.0, 3.08, 18.37], [2.17, 6.55, 18.93], [-2.16, 4.04, 19.44], [-0.0, 7.16, 19.97], [-4.38, 4.66, 20.69], [-1.75, 2.49, 21.46], [0.33, 4.02, 22.46], [-1.25, 5.63, 23.75], [-0.28, 7.97, 22.33], [-2.57, 1.48, 23.1], [-0.35, 3.5, 39.17], [-3.06, 2.75, 39.08], [-1.16, 0.84, 38.25], [0.48, 6.18, 38.25], [-4.44, 2.39, 36.65], [-1.7, 3.11, 36.64], [1.82, 6.52, 35.78], [-0.89, 5.77, 35.71], [-3.06, 2.75, 34.2], [-0.35, 3.5, 34.13], [0.45, 6.12, 33.28], [-1.15, 0.89, 33.28], [-1.7, 3.15, 31.62], [-4.43, 2.35, 31.62], [-0.89, 5.77, 30.78], [1.82, 6.52, 30.71], [-0.36, 3.5, 29.2], [-3.07, 2.75, 29.14], [-1.14, 0.86, 28.26], [0.45, 6.15, 28.29], [-4.43, 2.36, 26.72], [-1.71, 3.06, 26.71], [1.8, 6.41, 25.95], [-0.93, 5.61, 25.49], [-6.85, 6.52, 39.17], [-9.57, 5.77, 39.08], [-7.67, 3.85, 38.25], [-6.03, 9.2, 38.25], [-10.94, 5.41, 36.65], [-8.2, 6.13, 36.64], [-4.69, 9.54, 35.78], [-7.4, 8.79, 35.71], [-9.57, 5.77, 34.2], [-6.86, 6.52, 34.13], [-6.06, 9.14, 33.28], [-7.66, 3.9, 33.28], [-8.2, 6.17, 31.62], [-10.94, 5.37, 31.62], [-7.4, 8.79, 30.78], [-4.69, 9.54, 30.71], [-6.86, 6.53, 29.18], [-9.56, 5.77, 29.11], [-7.66, 3.87, 28.24], [-6.04, 9.19, 28.23], [-10.88, 5.45, 26.66], [-8.15, 6.14, 26.63], [-4.65, 9.57, 25.8], [-7.43, 8.86, 25.55], [-1.43, 8.03, 39.17], [-4.14, 7.28, 39.08], [-2.25, 5.36, 38.25], [-4.94, 4.67, 38.25], [-5.52, 6.92, 36.65], [-2.78, 7.63, 36.64], [-3.61, 5.01, 35.78], [-6.31, 4.26, 35.71], [-4.15, 7.28, 34.2], [-1.44, 8.03, 34.13], [-4.97, 4.62, 33.28], [-2.23, 5.41, 33.28], [-2.78, 7.68, 31.62], [-5.52, 6.88, 31.62], [-6.31, 4.26, 30.78], [-3.6, 5.01, 30.71], [-1.45, 8.03, 29.2], [-4.15, 7.27, 29.09], [-2.24, 5.37, 28.25], [-4.99, 4.64, 28.25], [-5.51, 6.92, 26.56], [-2.75, 7.64, 26.64], [-3.59, 4.97, 25.91], [-6.24, 4.25, 25.45], [-7.94, 11.05, 39.17], [2.36, 4.26, 39.08], [-8.75, 8.38, 38.25], [-11.45, 7.69, 38.25], [0.99, 3.9, 36.65], [-9.29, 10.65, 36.64], [-10.11, 8.03, 35.78], [0.19, 1.24, 35.71], [2.36, 4.26, 34.2], [-7.94, 11.05, 34.13], [-11.48, 7.63, 33.28], [-8.74, 8.43, 33.28], [-9.29, 10.69, 31.62], [0.99, 3.86, 31.62], [0.19, 1.24, 30.78], [-10.11, 8.03, 30.71], [-7.93, 11.04, 29.2], [2.36, 4.26, 29.13], [-8.76, 8.39, 28.23], [-11.49, 7.66, 28.26], [0.96, 3.87, 26.73], [-9.25, 10.7, 26.75], [-10.16, 8.1, 25.88], [0.22, 1.21, 25.35]], "relaxed_positions_A": [[-6.51, 9.14, 6.91], [-8.67, 9.77, 7.2], [-10.84, 5.21, 7.25], [-8.68, 11.93, 7.33], [-6.5, 8.42, 8.8], [-8.67, 5.84, 9.35], [-8.67, 9.46, 9.97], [-6.5, 6.59, 10.49], [-6.51, 10.22, 11.12], [-8.67, 7.63, 11.65], [-6.51, 10.15, 13.13], [-8.67, 10.83, 13.28], [-6.51, 6.28, 13.28], [-4.34, 6.93, 13.57], [-8.67, 9.82, 16.46], [-6.51, 10.47, 16.74], [-8.67, 11.95, 16.75], [-6.51, 6.6, 16.9], [-4.34, 9.12, 18.37], [-6.55, 6.45, 18.9], [-6.53, 10.3, 19.44], [-8.5, 7.31, 20.05], [-8.73, 10.89, 20.71], [-6.2, 8.62, 21.09], [-4.9, 9.76, 22.26], [-11.01, 5.45, 22.48], [-7.31, 8.83, 23.84], [-6.81, 6.59, 23.62], [-6.51, 3.1, 6.91], [-4.33, 9.77, 7.2], [-6.5, 5.21, 7.25], [-8.68, 5.89, 7.33], [-2.17, 8.42, 8.8], [-4.34, 5.84, 9.35], [-4.34, 9.46, 9.97], [-2.17, 6.59, 10.49], [-6.51, 4.19, 11.12], [-4.34, 7.63, 11.65], [-6.51, 4.11, 13.13], [-8.67, 4.8, 13.28], [-2.17, 6.28, 13.28], [0.0, 6.93, 13.57], [-4.34, 9.82, 16.46], [-6.51, 4.43, 16.74], [-8.67, 5.92, 16.75], [-2.17, 6.6, 16.9], [-4.34, 3.08, 18.37], [-2.17, 6.55, 18.92], [-6.62, 4.04, 19.59], [-4.46, 7.12, 20.07], [-8.72, 5.02, 20.72], [-3.05, 8.61, 21.47], [-4.05, 4.54, 22.71], [-6.05, 4.1, 23.64], [-4.8, 6.59, 22.87], [-2.14, 7.77, 23.27], [2.17, 3.1, 6.91], [0.0, 3.73, 7.2], [2.17, 5.21, 7.25], [-0.0, 5.89, 7.33], [-10.84, 8.42, 8.8], [-8.67, 11.88, 9.35], [0.0, 3.43, 9.97], [-10.84, 6.59, 10.49], [2.17, 4.19, 11.12], [0.0, 1.6, 11.65], [2.17, 4.11, 13.13], [0.0, 4.8, 13.28], [-10.84, 6.28, 13.28], [-8.67, 6.93, 13.57], [0.0, 3.79, 16.46], [2.17, 4.43, 16.74], [0.0, 5.92, 16.75], [-10.84, 6.6, 16.9], [-8.67, 9.12, 18.37], [-10.8, 6.69, 18.92], [2.17, 4.13, 19.55], [0.0, 1.2, 20.07], [-0.15, 4.88, 20.67], [1.76, 2.51, 21.53], [-8.71, 10.79, 22.78], [1.96, 5.55, 22.34], [-0.1, 0.9, 23.6], [-10.26, 7.33, 23.06], [-2.17, 3.1, 6.91], [-4.33, 3.73, 7.2], [-2.17, 5.21, 7.25], [-4.34, 5.89, 7.33], [-2.17, 2.38, 8.8], [0.0, 5.84, 9.35], [-4.34, 3.43, 9.97], [2.17, 6.59, 10.49], [-2.17, 4.19, 11.12], [0.0, 7.63, 11.65], [-2.17, 4.11, 13.13], [-4.34, 4.8, 13.28], [2.17, 6.28, 13.28], [0.0, 0.89, 13.57], [-4.34, 3.79, 16.46], [-2.17, 4.43, 16.74], [-4.34, 5.92, 16.75], [2.17, 6.6, 16.9], [0.0, 3.08, 18.37], [2.16, 6.54, 18.91], [-2.17, 4.07, 19.49], [0.02, 7.2, 20.01], [-4.39, 4.71, 20.71], [-1.77, 2.45, 21.39], [0.31, 4.08, 22.49], [-0.94, 5.66, 23.78], [-0.21, 8.14, 22.34], [-2.5, 1.49, 23.1], [-0.29, 3.47, 39.2], [-3.0, 2.71, 39.11], [-1.1, 0.8, 38.28], [0.54, 6.14, 38.29], [-4.37, 2.35, 36.68], [-1.63, 3.07, 36.67], [1.88, 6.49, 35.81], [-0.83, 5.73, 35.75], [-3.0, 2.71, 34.23], [-0.29, 3.46, 34.16], [0.51, 6.09, 33.32], [-1.09, 0.85, 33.32], [-1.63, 3.11, 31.65], [-4.37, 2.31, 31.65], [-0.83, 5.73, 30.81], [1.88, 6.48, 30.74], [-0.3, 3.46, 29.23], [-3.01, 2.71, 29.13], [-1.08, 0.81, 28.32], [0.49, 6.12, 28.35], [-4.37, 2.31, 26.71], [-1.61, 3.04, 26.71], [1.88, 6.4, 25.99], [-0.85, 5.63, 25.56], [-6.79, 6.48, 39.2], [-9.5, 5.73, 39.11], [-7.6, 3.82, 38.28], [-5.96, 9.16, 38.29], [-10.88, 5.37, 36.68], [-8.14, 6.09, 36.67], [-4.63, 9.5, 35.81], [-7.34, 8.75, 35.75], [-9.51, 5.73, 34.23], [-6.8, 6.48, 34.16], [-6.0, 9.1, 33.32], [-7.59, 3.87, 33.32], [-8.14, 6.13, 31.65], [-10.88, 5.33, 31.65], [-7.34, 8.75, 30.81], [-4.62, 9.5, 30.74], [-6.8, 6.5, 29.22], [-9.5, 5.74, 29.1], [-7.57, 3.83, 28.31], [-5.97, 9.17, 28.27], [-10.8, 5.4, 26.64], [-8.02, 6.08, 26.64], [-4.55, 9.51, 25.86], [-7.27, 8.85, 25.62], [-1.37, 7.99, 39.2], [-4.08, 7.24, 39.11], [-2.18, 5.32, 38.28], [-4.88, 4.63, 38.29], [-5.46, 6.88, 36.68], [-2.72, 7.6, 36.67], [-3.54, 4.98, 35.81], [-6.25, 4.22, 35.75], [-4.08, 7.24, 34.23], [-1.37, 7.99, 34.16], [-4.91, 4.58, 33.32], [-2.17, 5.37, 33.32], [-2.72, 7.64, 31.65], [-5.45, 6.84, 31.65], [-6.25, 4.22, 30.81], [-3.54, 4.98, 30.74], [-1.38, 7.99, 29.23], [-4.09, 7.24, 29.1], [-2.17, 5.32, 28.33], [-4.94, 4.62, 28.31], [-5.44, 6.86, 26.6], [-2.69, 7.58, 26.64], [-3.52, 4.9, 25.95], [-6.19, 4.09, 25.5], [-7.88, 11.01, 39.2], [2.43, 4.22, 39.11], [-8.69, 8.34, 38.28], [-11.39, 7.65, 38.29], [1.05, 3.86, 36.68], [-9.22, 10.61, 36.67], [-10.05, 7.99, 35.81], [0.25, 1.2, 35.75], [2.42, 4.22, 34.23], [-7.88, 11.01, 34.16], [-11.42, 7.59, 33.32], [-8.68, 8.39, 33.32], [-9.22, 10.66, 31.65], [1.05, 3.82, 31.65], [0.26, 1.2, 30.81], [-10.05, 7.99, 30.74], [-7.88, 11.0, 29.22], [2.42, 4.21, 29.12], [-8.69, 8.35, 28.27], [-11.44, 7.62, 28.26], [1.04, 3.85, 26.67], [-9.17, 10.66, 26.72], [-10.07, 8.02, 25.88], [0.28, 1.14, 25.37]], "largest_force_eV_per_A": 0.056}, "notes_on_the_results": {"known_limit": "The crystals have begun to react or mix, which the values include, where atoms have lost at least half of their shortest bonds to their own crystal and are bonded to the other: 1 Bi of SrBi₂O₄ (from O to Al). Against measurements of liquid metals on crystals with a gap, this method's works of separation did worse than predicting no change. They are those of ideal, clean faces, and can be many times the measured ones, above all on diamond, SiC and nitrides. Our DFT code often warns that a k-mesh, which is shifted off Γ, lacks the crystal's symmetry. For 107 bulk crystals with that warning, the HSE06 gaps were within 0.1 eV of VASP's. Its effect on the slabs is untested.", "warnings": ["The interface has rearranged, moving an atom of O in SrBi₂O₄ by 2.5 Å. The work includes that, and another search could end elsewhere."]}, "run_times": ["structure search with the learned potential PET-MAD and D3 (208 atoms): 974 s on 16 vCPUs (AMD EPYC).", "r²SCAN+rVV10 potentials and edges of a bulk crystal in our DFT code (14 atoms): 9 s on 16 vCPUs (AMD EPYC).", "HSE06 band edges of a bulk crystal in our DFT code (14 atoms): 13 s on 16 vCPUs (AMD EPYC).", "r²SCAN+rVV10 relaxation of a slab in our DFT code, 3 runs (96 to 208 atoms): 103 to 1,036 s each on 16 vCPUs (AMD EPYC, Intel Xeon).", "r²SCAN+rVV10 single point of a slab in our DFT code (208 atoms): 211 s on 60 vCPUs (AMD EPYC).", "r²SCAN+rVV10 single point of a slab in our DFT code, 2 runs (96 to 112 atoms): 85 to 87 s each on 16 vCPUs (AMD EPYC)."]}